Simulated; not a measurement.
{"formula": "Ba4HfN4", "space_group": "P-1", "property": "elastic stiffness", "method": {"name": "r²SCAN, from the stresses under strains of about 1% with the atoms relaxed, at 0 K", "program": "dft", "known_error": "In our tests of r²SCAN on semiconductors and insulators without moments, the bulk modulus was typically 6% from the measured one (167 crystals), and the shear modulus 4%, mostly too high (57)."}, "notes": ["The constants are the independent ones, in Voigt's notation, with x along a and y in the plane of a and b.", "The first three moduli are a polycrystal's, as Hill's means of Reuss's and Voigt's bounds, and they give the sound speeds and the Debye temperature. The hydrostatic bulk modulus is a single crystal's, in the limit of zero pressure. The minimum conductivity is Cahill's estimate of what vibrations alone would carry in the same solid fully disordered, at high temperature, and isn't the crystal's.", "An elastically stable crystal can still have unstable vibrations.", "The values leave out spin–orbit coupling.", "The remaining notes are on the crystal's structure and ground state.", "The gap in r²SCAN is typically 20 to 30% too narrow, by our tests."], "values": {"bulk_modulus_GPa": 57.7, "shear_modulus_GPa": 20.6, "young_modulus_GPa": 55.3, "poisson_ratio": 0.34, "elastically_stable": true, "elastic_constants_GPa": {"C11": 94.0, "C12": 42.1, "C13": 44.3, "C22": 82.9, "C23": 48.2, "C33": 95.2, "C44": 21.5, "C55": 23.6, "C66": 23.1, "C14": -7.2, "C15": 10.8, "C16": -9.0, "C24": 2.9, "C25": 14.8, "C26": 4.0, "C34": -9.8, "C35": -0.1, "C36": 10.5, "C45": -1.0, "C46": -0.4, "C56": 0.1}, "density_g_per_cm3": 6.47, "hydrostatic_bulk_modulus_GPa": 55.3, "bulk_modulus_bounds_GPa": [55.3, 60.1], "shear_modulus_bounds_GPa": [18.4, 22.8], "universal_anisotropy_index": 1.3, "bulk_over_shear_modulus": 2.8, "young_moduli_along_x_y_z_GPa": [55.9, 42.8, 47.8], "linear_compressibilities_along_x_y_z_per_TPa": [6.27, 7.96, 3.87], "longitudinal_sound_speed_km_per_s": 3.63, "transverse_sound_speed_km_per_s": 1.78, "mean_sound_speed_km_per_s": 2.0, "debye_temperature_K": 212, "minimum_lattice_thermal_conductivity_W_per_m_K": 0.5}, "structure": {"cell": {"a": 6.832, "b": 6.849, "c": 9.959, "alpha": 71.66, "beta": 78.72, "gamma": 65.77}, "sites": [["Ba", "2i", 0.2135, 0.477, 0.1189], ["Ba", "2i", 0.2383, 0.9197, 0.3395], ["Ba", "2i", 0.2445, 0.2623, 0.5363], ["Ba", "2i", 0.2829, 0.0068, 0.9381], ["Hf", "2i", 0.279, 0.6589, 0.7424], ["N", "2i", 0.0369, 0.8267, 0.872], ["N", "2i", 0.1118, 0.6789, 0.5807], ["N", "2i", 0.4449, 0.3484, 0.8731], ["N", "2i", 0.4853, 0.8304, 0.6845]], "relaxed_in": "r²SCAN", "starting_structure": "a guess, made by putting other elements into a known structure and scaling its cell"}, "ground_state": {"method": "r²SCAN", "program": "dft", "energy_above_hull_meV_per_atom": 17, "magnetic_order": "none"}, "run_times": {"this_property": ["r²SCAN relaxation in a fixed cell for the elastic constants, 13 runs (18 atoms, 60 k-points): from 25 s (6 steps) to 63 s (5 steps) on 16 vCPUs, summing to 9.2 min."]}}